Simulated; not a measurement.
{"step": "H2* → 2 H*", "face": "CoSi₂(110)", "method": "r²SCAN+rVV10 single points in two plane-wave PAW programs, our DFT code and VASP 6.6.1 (at 600 eV, mostly on its GW or hard potentials, with real-space projectors and from a rough start in RPBE), on a saddle and the minima on its two sides, as rev-vdW-DF2 made them from a learned potential's path. They share the slab of 90 atoms, the k-mesh and the smearing. Both values are without spin, so that they can be compared. rev-vdW-DF2 found no moment at the saddle, though r²SCAN may have a lower, magnetic state. The minima needn't be the lowest states of the reactants and products, and a star marks what is adsorbed. This tests the programs, and says nothing of the functional's own error.", "bonded": {"before": "H to 1 Co (×2)", "top": "H to 1 Co (×2)", "after": "H to 1 Co and 1 Si (×2)"}, "top_above_the_minimum_before_it_eV": {"our DFT code": 0.194, "VASP": 0.19, "difference": "0.004 eV, 2.1% of their mean size"}, "top_above_the_minimum_after_it_eV": {"our DFT code": 0.434, "VASP": 0.431, "difference": "0.003 eV, 0.7% of their mean size"}, "run_times": ["r²SCAN+rVV10 single point on a slab in our DFT code, with a search for lower electronic states, 3 runs (92 atoms): 395 to 746 s each on 16 vCPUs (Intel Xeon)."]}